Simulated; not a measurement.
{"subject": "Diffusion of the Al vacancy along the coincidence interface of NiAl(110) with Ru(0001)", "series": ["Vacancies, alone or with a guest, diffusing along the coincidence interface of NiAl(110) with Ru(0001), in which the moving element changes", "Diffusion of the Al vacancy along interfaces of NiAl (CsCl type), in which the liner or cap changes"], "method": "Plane-wave PAW r²SCAN, at a cutoff of 480 eV, with no spin–orbit coupling, zero-point energy, tunnelling or entropy. The periodic cell has 172 sites and one defect, 8.1 Å from its images. Its size is fixed, as are the atoms at its second interface, 14.3 Å away through the NiAl and 8.7 Å on the other side. The perfect crystal's cell has 128 sites, and meshes that are about as dense. A learned potential proposed the defect's forms and the hops between them, some of several atoms at once, from 4.5 Å into the NiAl, where heights are negative, to 1.0 Å beyond the interface. An optimiser of ours then relaxed on r²SCAN's forces the forms that might be lowest, and the forms and saddles of the lowest routes, aiming at 0.03 eV/Å, on 4 k-points and with a Gaussian smearing of 0.25 eV. Those runs had no spin. Hops in which atoms pass from site to site in a ring round the cell, or that take an antisite about half its width from the rest of the defect, were left out. Each relaxed hop was traced from end to end, in steps that move no atom by more than about 1 Å, so a short one may have no points but its ends and its top. No frequencies were calculated. Each energy is a single point on 25 k-points, with a search for lower electronic states, extrapolated from a smearing of 0.15 eV. There the program solves a few k-points and interpolates to the rest, and the search's trials take a coarser mesh. The other methods are such single points on r²SCAN's deciding structures, on 25 k-points, scaled to their own volume of NiAl: PBEsol (360 eV, lengths × 0.9993) and RPBE (360 eV, lengths × 1.0186). Lengths, charges and moments are r²SCAN's. A route is a chain of hops that carries the defect on without end, at least partly along the named direction, and its migration barrier is its highest point over that defect's lowest form. Either element could hop into the vacancy, making antisites near it (up to three in the search's starts), so the defect is any such group that lacks one Al atom, and it travels whole. Routes that need a second vacancy are left out. The clean interface has the crystal's composition, and a strongly bound defect may mean that a real one doesn't. Each migration barrier counts from the lowest state in its own cell, so where the interface binds the mover it can have a higher one than the crystal and still carry more.", "known_errors": "In random cases without a gap, a second search, twice as hard and on another potential, changed the easiest direction's value by 0.03 eV on average (2% of the mean value), and by over 0.1 eV in 4 of 32, and the other direction's by 0.02 eV on average (1% of the mean value), and by over 0.1 eV in 3 of 32. In tests, mostly of metals' grain boundaries, a new search in a cell of about twice the area changed the easiest direction's value by 0.15 eV on average (8% of the mean value), and by over 0.1 eV in 7 of 12, and the other direction's by 0.13 eV on average (6% of the mean value), and by over 0.1 eV in 3 of 11. One ordered boundary or interface at 0 K isn't a real one, which is more disordered and has many routes. ", "lab_check": "This sort missed its lab check, of activation energies along wires' interfaces. Differences between liners or caps were off by 0.39 eV, or 128% of their measured size. Real liners and caps are often amorphous, and ours are crystals.", "clean_interface": {"method": "r²SCAN", "surface_cells_of_wire_and_partner": [8, 15], "angle_between_their_shortest_lattice_vectors_deg": 30.0, "wire_strain_percent": 0, "partner_principal_strains_percent": [-0.2, -2.2], "wire_thickness_A": 14.3, "partner_thickness_A": 8.7, "wire_atoms_in_a_full_layer": 16, "wire_atoms_added_at_the_interface": 0, "wires_outer_layers": [{"atoms": 16, "spacing_from_the_partners_first_layer_A": 2.24}], "pairs_across_the_interface": {"Al-Ru": {"shortest_A": 2.43, "within_3.2_A": {"pairs_per_nm2": 25.9, "mean_A": 2.75}}, "Ni-Ru": {"shortest_A": 2.44, "within_3.24_A": {"pairs_per_nm2": 24.8, "mean_A": 2.77}}}, "work_of_separation_J_m2": 3.7, "work_of_parting_one_layer_within_the_wire_J_m2": 3.58, "found_by": "learned potentials' searches over translations and the number of the wire's formula units, with the lowest forms relaxed in r²SCAN. The orientation and termination were chosen, and the interface was kept sharp."}, "doubts": ["Some of these results are doubtful; see the notes after them."], "in_the_perfect_crystal": [{"defect": "the Al vacancy", "searched": {"PET-MAD": {"starts": 131, "forms": 92, "paths": 48}, "r²SCAN": {"forms": 8, "paths": 1}}, "forms": [{"form": "A", "antisites": ["Ni on Al, 2.5 Å from the empty site"], "element_of_the_empty_site": "Ni", "emptiest_Ni_site_before_it_was_emptied": {"neighbours_A": {"Al": [2.48, 2.48, 2.48, 2.48, 2.48, 2.48, 2.48, 2.48], "Ni": [2.86, 2.86, 2.86, 2.86, 2.86, 2.86]}, "next_atom_beyond_those_A": 4.05, "Voronoi_volume_A3": 11.7}, "nearest_atom_to_that_site_now_A": 2.33, "over_the_lowest_form_eV": {"r²SCAN": 0.0}}, {"form": "B", "antisites": ["Ni on Al, 4.7 Å from the empty site"], "element_of_the_empty_site": "Ni", "emptiest_Ni_site_before_it_was_emptied": {"neighbours_A": {"Al": [2.48, 2.48, 2.48, 2.48, 2.48, 2.48, 2.48, 2.48], "Ni": [2.86, 2.86, 2.86, 2.86, 2.86, 2.86]}, "next_atom_beyond_those_A": 4.05, "Voronoi_volume_A3": 11.7}, "nearest_atom_to_that_site_now_A": 2.42, "over_the_lowest_form_eV": {"r²SCAN": 0.09}}, {"form": "C", "emptiest_Al_site_before_it_was_emptied": {"neighbours_A": {"Ni": [2.48, 2.48, 2.48, 2.48, 2.48, 2.48, 2.48, 2.48], "Al": [2.86, 2.86, 2.86, 2.86, 2.86, 2.86]}, "next_atom_beyond_those_A": 4.05, "Voronoi_volume_A3": 11.7}, "nearest_atom_to_that_site_now_A": 2.45, "over_the_lowest_form_eV": {"r²SCAN": 0.48}}, {"form": "D", "antisites": ["Al on Ni, 5.0 Å from the empty site", "Ni on Al, 2.5 Å from the empty site", "Ni on Al, 4.7 Å from the empty site"], "element_of_the_empty_site": "Ni", "emptiest_Ni_site_before_it_was_emptied": {"neighbours_A": {"Al": [2.48, 2.48, 2.48, 2.48, 2.48, 2.48, 2.48, 2.48], "Ni": [2.86, 2.86, 2.86, 2.86, 2.86, 2.86]}, "next_atom_beyond_those_A": 4.05, "Voronoi_volume_A3": 11.7}, "nearest_atom_to_that_site_now_A": 2.07, "over_the_lowest_form_eV": {"r²SCAN": 1.71}}, {"form": "E", "antisites": ["Al on Ni, 4.0 Å from the empty site", "Ni on Al, 2.5 Å from the empty site", "Ni on Al, 4.7 Å from the empty site"], "element_of_the_empty_site": "Ni", "emptiest_Ni_site_before_it_was_emptied": {"neighbours_A": {"Al": [2.48, 2.48, 2.48, 2.48, 2.48, 2.48, 2.48, 2.48], "Ni": [2.86, 2.86, 2.86, 2.86, 2.86, 2.86]}, "next_atom_beyond_those_A": 4.05, "Voronoi_volume_A3": 11.7}, "nearest_atom_to_that_site_now_A": 2.27, "over_the_lowest_form_eV": {"r²SCAN": 1.79}}, {"form": "F", "antisites": ["Al on Ni, 4.0 Å from the empty site", "Ni on Al, 2.5 Å from the empty site", "Ni on Al, 4.7 Å from the empty site"], "element_of_the_empty_site": "Ni", "emptiest_Ni_site_before_it_was_emptied": {"neighbours_A": {"Al": [2.48, 2.48, 2.48, 2.48, 2.48, 2.48, 2.48, 2.48], "Ni": [2.86, 2.86, 2.86, 2.86, 2.86, 2.86]}, "next_atom_beyond_those_A": 4.05, "Voronoi_volume_A3": 11.7}, "nearest_atom_to_that_site_now_A": 2.23, "over_the_lowest_form_eV": {"r²SCAN": 1.84}}, {"form": "G", "antisites": ["Al on Ni, 5.0 Å from the empty site", "Ni on Al, 4.7 Å from the empty site", "Ni on Al, 4.7 Å from the empty site"], "element_of_the_empty_site": "Ni", "emptiest_Ni_site_before_it_was_emptied": {"neighbours_A": {"Al": [2.48, 2.48, 2.48, 2.48, 2.48, 2.48, 2.48, 2.48], "Ni": [2.86, 2.86, 2.86, 2.86, 2.86, 2.86]}, "next_atom_beyond_those_A": 4.05, "Voronoi_volume_A3": 11.7}, "nearest_atom_to_that_site_now_A": 2.18, "over_the_lowest_form_eV": {"r²SCAN": 1.9}}, {"form": "H", "antisites": ["Al on Ni, 4.0 Å from the empty site", "Ni on Al, 4.7 Å from the empty site", "Ni on Al, 4.7 Å from the empty site"], "element_of_the_empty_site": "Ni", "emptiest_Ni_site_before_it_was_emptied": {"neighbours_A": {"Al": [2.48, 2.48, 2.48, 2.48, 2.48, 2.48, 2.48, 2.48], "Ni": [2.86, 2.86, 2.86, 2.86, 2.86, 2.86]}, "next_atom_beyond_those_A": 4.05, "Voronoi_volume_A3": 11.7}, "nearest_atom_to_that_site_now_A": 2.38, "over_the_lowest_form_eV": {"r²SCAN": 1.95}}], "main_hops": [{"hop": 1, "between_forms": ["C", "C"], "atoms_that_move_A": [["Al", 2.81]], "Al_at_the_top": {"neighbours_A": {"Ni": [2.29, 2.29, 2.29, 2.29]}, "next_atom_beyond_those_A": 3.16, "Voronoi_volume_A3": 15.6, "Bader_charge_e": 1.86}, "top_over_its_two_ends_eV": {"r²SCAN": [1.51, 1.51]}, "top_over_the_lowest_form_eV": {"r²SCAN": 1.99}}], "lowest_route_in_any_direction": {"hops_in_a_repeat": 1, "repeat_A": 2.86, "highest_hop": 1, "migration_barrier_eV": {"r²SCAN": 1.99, "PBEsol": 1.91, "RPBE": 1.65}}}], "at_the_interface": [{"defect": "the Al vacancy", "searched": {"PET-MAD": {"starts": 798, "forms": 265, "paths": 1030}, "r²SCAN": {"forms": 16, "paths": 9, "further_tops_looked_at": 14}}, "forms": [{"form": "A", "antisites": ["Ni on Al, 4.7 Å from the empty site"], "element_of_the_empty_site": "Ni", "emptiest_Ni_site_before_it_was_emptied": {"height_A": -1.31, "neighbours_A": {"Al": [2.36, 2.37, 2.53, 2.53, 2.55, 2.55], "Ru": [2.45], "Ni": [2.66, 2.69, 2.74, 2.74]}, "next_atom_beyond_those_A": 3.61, "Voronoi_volume_A3": 12.2}, "nearest_atom_to_that_site_now_A": 2.23, "over_the_lowest_form_eV": {"r²SCAN": 0.0}}, {"form": "B", "antisites": ["Ni on Al, 4.7 Å from the empty site"], "element_of_the_empty_site": "Ni", "emptiest_Ni_site_before_it_was_emptied": {"height_A": -1.31, "neighbours_A": {"Al": [2.36, 2.37, 2.53, 2.53, 2.55, 2.55], "Ru": [2.45], "Ni": [2.66, 2.69, 2.74, 2.74]}, "next_atom_beyond_those_A": 3.61, "Voronoi_volume_A3": 12.2}, "nearest_atom_to_that_site_now_A": 2.23, "over_the_lowest_form_eV": {"r²SCAN": 0.04}}, {"form": "C", "antisites": ["Ni on Al, 2.4 Å from the empty site"], "element_of_the_empty_site": "Ni", "emptiest_Ni_site_before_it_was_emptied": {"height_A": -1.31, "neighbours_A": {"Al": [2.36, 2.37, 2.53, 2.53, 2.55, 2.55], "Ru": [2.45], "Ni": [2.66, 2.69, 2.74, 2.74]}, "next_atom_beyond_those_A": 3.61, "Voronoi_volume_A3": 12.2}, "nearest_atom_to_that_site_now_A": 2.13, "over_the_lowest_form_eV": {"r²SCAN": 0.08}}, {"form": "D", "antisites": ["Ni on Al, 4.7 Å from the empty site"], "element_of_the_empty_site": "Ni", "emptiest_Ni_site_before_it_was_emptied": {"height_A": -1.31, "neighbours_A": {"Al": [2.36, 2.37, 2.53, 2.53, 2.55, 2.55], "Ru": [2.45], "Ni": [2.66, 2.69, 2.74, 2.74]}, "next_atom_beyond_those_A": 3.61, "Voronoi_volume_A3": 12.2}, "nearest_atom_to_that_site_now_A": 2.23, "over_the_lowest_form_eV": {"r²SCAN": 0.11}}, {"form": "E", "antisites": ["Ni on Al, 4.5 Å from the empty site"], "element_of_the_empty_site": "Ni", "emptiest_Ni_site_before_it_was_emptied": {"height_A": -1.18, "neighbours_A": {"Al": [2.39, 2.49, 2.54, 2.54, 2.56, 2.56], "Ru": [2.46, 3.05, 3.05], "Ni": [2.46, 2.81, 2.81, 3.08]}, "next_atom_beyond_those_A": 3.65, "Voronoi_volume_A3": 12.5}, "nearest_atom_to_that_site_now_A": 2.22, "over_the_lowest_form_eV": {"r²SCAN": 0.2}}, {"form": "F", "antisites": ["Ni on Al, 4.6 Å from the empty site"], "element_of_the_empty_site": "Ni", "emptiest_Ni_site_before_it_was_emptied": {"height_A": -1.23, "neighbours_A": {"Al": [2.38, 2.44, 2.52, 2.52, 2.56, 2.56], "Ru": [2.44], "Ni": [2.5, 2.79, 2.79, 2.95]}, "next_atom_beyond_those_A": 3.17, "Voronoi_volume_A3": 12.4}, "nearest_atom_to_that_site_now_A": 2.22, "over_the_lowest_form_eV": {"r²SCAN": 0.21}}, {"form": "G", "antisites": ["Ni on Al, 2.5 Å from the empty site"], "element_of_the_empty_site": "Ni", "emptiest_Ni_site_before_it_was_emptied": {"height_A": -1.31, "neighbours_A": {"Al": [2.36, 2.37, 2.53, 2.53, 2.55, 2.55], "Ru": [2.45], "Ni": [2.66, 2.69, 2.74, 2.74]}, "next_atom_beyond_those_A": 3.61, "Voronoi_volume_A3": 12.2}, "nearest_atom_to_that_site_now_A": 2.15, "over_the_lowest_form_eV": {"r²SCAN": 0.23}}, {"form": "H", "antisites": ["Ni on Al, 2.6 Å from the empty site"], "element_of_the_empty_site": "Ni", "emptiest_Ni_site_before_it_was_emptied": {"height_A": -1.31, "neighbours_A": {"Al": [2.36, 2.37, 2.53, 2.53, 2.55, 2.55], "Ru": [2.45], "Ni": [2.66, 2.69, 2.74, 2.74]}, "next_atom_beyond_those_A": 3.61, "Voronoi_volume_A3": 12.2}, "nearest_atom_to_that_site_now_A": 2.16, "over_the_lowest_form_eV": {"r²SCAN": 0.25}}, {"form": "I", "emptiest_Al_site_before_it_was_emptied": {"height_A": -1.08, "neighbours_A": {"Ni": [2.41, 2.48, 2.49, 2.5, 2.52, 2.56], "Ru": [2.45, 2.82, 2.96], "Al": [2.74, 2.86, 2.94, 3.07]}, "next_atom_beyond_those_A": 3.5, "Voronoi_volume_A3": 12.6}, "nearest_atom_to_that_site_now_A": 2.21, "over_the_lowest_form_eV": {"r²SCAN": 0.88}}, {"form": "J", "emptiest_Al_site_before_it_was_emptied": {"height_A": -1.08, "neighbours_A": {"Ru": [2.43, 2.78, 3.03], "Ni": [2.44, 2.48, 2.48, 2.49, 2.55, 2.56], "Al": [2.72, 2.9, 2.94]}, "next_atom_beyond_those_A": 3.09, "Voronoi_volume_A3": 12.6}, "nearest_atom_to_that_site_now_A": 2.22, "over_the_lowest_form_eV": {"r²SCAN": 0.89}}, {"form": "K", "emptiest_Al_site_before_it_was_emptied": {"height_A": -3.11, "neighbours_A": {"Ni": [2.47, 2.47, 2.47, 2.47, 2.51, 2.51, 2.6, 2.61], "Al": [2.72, 2.72, 2.85, 2.87, 2.88, 2.88]}, "next_atom_beyond_those_A": 4.05, "Voronoi_volume_A3": 11.9}, "nearest_atom_to_that_site_now_A": 2.45, "over_the_lowest_form_eV": {"r²SCAN": 0.94}}, {"form": "L", "emptiest_Al_site_before_it_was_emptied": {"height_A": -1.07, "neighbours_A": {"Ni": [2.4, 2.45, 2.5, 2.52, 2.52, 2.53], "Ru": [2.53, 2.66], "Al": [2.81, 2.85, 2.86, 2.98]}, "next_atom_beyond_those_A": 3.06, "Voronoi_volume_A3": 12.5}, "nearest_atom_to_that_site_now_A": 2.26, "over_the_lowest_form_eV": {"r²SCAN": 1.08}}, {"form": "M", "emptiest_Al_site_before_it_was_emptied": {"height_A": -1.07, "neighbours_A": {"Ni": [2.41, 2.46, 2.49, 2.52, 2.54, 2.55], "Ru": [2.51, 2.7, 3.02], "Al": [2.81, 2.81, 2.9, 2.99]}, "next_atom_beyond_those_A": 3.38, "Voronoi_volume_A3": 12.6}, "nearest_atom_to_that_site_now_A": 2.24, "over_the_lowest_form_eV": {"r²SCAN": 1.08}}], "main_hops": [{"hop": 1, "between_forms": ["G", "I"], "atoms_that_move_A": [["Al", 2.64], ["Ni", 2.05]], "Al_at_the_top": {"height_A": -1.0, "neighbours_A": {"Ni": [2.31, 2.37, 2.42, 2.47, 2.73], "Ru": [2.51, 2.59, 2.92], "Al": [2.87]}, "next_atom_beyond_those_A": 3.12, "Voronoi_volume_A3": 13.8, "Bader_charge_e": 1.92}, "top_over_its_two_ends_eV": {"r²SCAN": [1.06, 0.41]}, "top_over_the_lowest_form_eV": {"r²SCAN": 1.29}}, {"hop": 2, "between_forms": ["M", "L"], "atoms_that_move_A": [["Al", 2.51]], "Al_at_the_top": {"height_A": -0.98, "neighbours_A": {"Ni": [2.33, 2.37, 2.41, 2.56], "Ru": [2.51, 2.57]}, "next_atom_beyond_those_A": 2.84, "Voronoi_volume_A3": 13.9, "Bader_charge_e": 1.92}, "top_over_its_two_ends_eV": {"r²SCAN": [0.39, 0.4]}, "top_over_the_lowest_form_eV": {"r²SCAN": 1.47}}, {"hop": 3, "between_forms": ["K", "J"], "atoms_that_move_A": [["Al", 2.38]], "Al_at_the_top": {"height_A": -1.97, "neighbours_A": {"Ni": [2.29, 2.3, 2.33, 2.35]}, "next_atom_beyond_those_A": 2.72, "Voronoi_volume_A3": 15.6, "Bader_charge_e": 1.84}, "top_over_its_two_ends_eV": {"r²SCAN": [0.91, 0.97]}, "top_over_the_lowest_form_eV": {"r²SCAN": 1.85}}, {"hop": 4, "between_forms": ["J", "I"], "atoms_that_move_A": [["Al", 2.86]], "Al_at_the_top": {"height_A": -1.0, "neighbours_A": {"Ni": [2.28, 2.28, 2.32], "Ru": [2.5, 2.51]}, "next_atom_beyond_those_A": 3.03, "Voronoi_volume_A3": 15.5}, "top_over_its_two_ends_eV": {"r²SCAN": [1.02, 1.03]}, "top_over_the_lowest_form_eV": {"r²SCAN": 1.91}}], "lowest_route_along_[001]": {"hops_in_a_repeat": 7, "repeat_A": {"[001]": 11.46, "[1-10]": 4.05}, "highest_hop": 4, "migration_barrier_eV": {"r²SCAN": 1.91, "PBEsol": 1.9, "RPBE": 1.67}}, "lowest_route_along_[1-10]": {"hops_in_a_repeat": 7, "repeat_A": {"[001]": 11.46, "[1-10]": 4.05}, "highest_hop": 4, "migration_barrier_eV": {"r²SCAN": 1.91, "PBEsol": 1.9, "RPBE": 1.67}}}], "result": {"in the perfect crystal": {"migration_barrier_eV": {"r²SCAN": 1.99, "PBEsol": 1.91, "RPBE": 1.65}}, "along [001]": {"migration_barrier_eV": {"r²SCAN": 1.91, "PBEsol": 1.9, "RPBE": 1.67}}, "along [1-10]": {"migration_barrier_eV": {"r²SCAN": 1.91, "PBEsol": 1.9, "RPBE": 1.67}}, "segregation_energy_eV_negative_if_bound": {"r²SCAN": -0.5, "PBEsol": -0.41, "RPBE": -0.38}, "easiest_top_over_the_lowest_state_in_the_perfect_crystal_eV": {"r²SCAN": 1.41, "PBEsol": 1.49, "RPBE": 1.28}, "easiest_direction_less_the_perfect_crystal_eV": {"r²SCAN": -0.08, "PBEsol": 0.0, "RPBE": 0.02}, "agreement": "In r²SCAN the migration barrier is lower along the interface. In PBEsol and RPBE the difference is within 0.05 eV of zero. They span 0.10 eV, or 125% of the largest.", "with_the_segregation_energy_counted": {"about": "That difference plus the segregation energy is the change in the activation energy of the flux that this defect carries, while it's dilute and in equilibrium with the perfect crystal. A strongly bound one soon fills its sites, and then gains less. Another defect may carry more.", "easiest_direction_less_the_perfect_crystal_eV": {"r²SCAN": -0.58, "PBEsol": -0.41, "RPBE": -0.36}, "agreement": "The methods agree on the sign. In r²SCAN, PBEsol and RPBE that flux has a lower activation energy along the interface. They span 0.22 eV, or 38% of the largest."}, "log10_rates": {"about": "The common logarithm of (kT/h) exp(−E/kT), per second, with that migration barrier as E. The prefactor is assumed, and entropies and correlation are left out, so it may be off by a few powers of ten. It's for a defect that is already there.", "at_100_C": {"easiest direction": {"r²SCAN": -12.9, "PBEsol": -12.8, "RPBE": -9.7, "spread": 3.2}, "perfect crystal": {"r²SCAN": -14.0, "PBEsol": -12.9, "RPBE": -9.4, "spread": 4.6}}, "at_400_C": {"easiest direction": {"r²SCAN": -1.2, "PBEsol": -1.1, "RPBE": 0.6, "spread": 1.8}, "perfect crystal": {"r²SCAN": -1.8, "PBEsol": -1.2, "RPBE": 0.8, "spread": 2.6}}}}, "structures": {"of": "the Al vacancy, at the interface, relaxed in r²SCAN", "cell_A": [[0.0, 8.0993, 0.0], [-11.4542, -4.0497, 0.0], [-1.27, 0.0, 22.9982]], "interface_at_z_A": 11.5, "symbols": "Ni Ni Ni Ni Ni Ni Ni Ni Ru Ru Ru Ru Ru Ru Ru Ru Ru Ru Ru Ru Ru Ru Ru Al Al Al Al Al Al Al Al Ni Ni Ni Ni Ni Ni Ni Ni Ni Ni Ni Ni Ni Ni Ni Ni Ni Ni Ni Ni Ni Ni Ni Ni Ni Ni Ni Ni Ni Ni Ni Ni Ni Ni Ni Ni Ni Ni Ni Ni Ni Ni Ni Ni Ni Ni Ni Ni Ru Ru Ru Ru Ru Ru Ru Ru Ru Ru Ru Ru Ru Ru Ru Ru Ru Ru Ru Ru Ru Ru Ru Ru Ru Ru Ru Ru Ru Ru Ru Ru Ru Ru Ru Ru Ru Ru Ru Ru Ru Ru Ru Ru Ru Al Al Al Al Al Al Al Al Al Al Al Al Al Al Al Al Al Al Al Al Al Al Al Al Al Al Al Al Al Al Al Al Al Al Al Al Al Al Al Al Al Al Al Al Al Al Al", "lowest_form_A": [[1.39, -4.05, 21.4], [1.53, 0.0, 21.22], [4.17, -4.05, 21.22], [4.36, 0.0, 21.38], [7.34, -4.05, 21.25], [6.9, 0.0, 21.21], [9.78, -4.05, 21.24], [10.26, 0.0, 21.19], [-0.58, 0.0, 19.01], [8.52, -2.78, 18.96], [1.63, -6.74, 18.97], [-0.68, -5.37, 18.95], [8.53, 0.0, 19.09], [3.96, -5.38, 18.97], [1.66, -4.05, 18.96], [-0.68, -2.73, 18.95], [8.52, 2.78, 18.96], [6.16, -4.05, 19.04], [3.96, -2.72, 18.97], [1.63, -1.36, 18.97], [6.27, -1.28, 18.96], [3.89, 0.0, 18.99], [6.27, 1.28, 18.96], [2.85, -2.01, 21.18], [2.85, -6.09, 21.18], [5.68, -2.18, 21.18], [5.68, 2.18, 21.18], [8.58, -1.8, 21.19], [8.58, 1.8, 21.19], [0.02, -6.21, 21.17], [0.02, -1.89, 21.17], [2.69, -2.0, 0.24], [2.68, -6.1, 0.24], [5.57, -2.04, 0.24], [5.57, -6.05, 0.24], [8.43, -2.01, 0.21], [8.43, 2.02, 0.22], [11.28, -2.01, 0.21], [11.28, 2.02, 0.21], [2.69, 0.0, 2.27], [2.69, -4.05, 2.3], [5.57, 0.0, 2.32], [5.58, -4.05, 2.27], [8.44, 0.0, 2.3], [8.42, -4.05, 2.29], [11.27, 0.0, 2.29], [11.29, -4.05, 2.29], [2.7, -6.07, 4.31], [2.7, -2.03, 4.31], [5.57, 2.03, 4.32], [5.57, -2.02, 4.32], [8.44, 2.03, 4.33], [8.44, -2.02, 4.33], [-0.18, -2.02, 4.33], [-0.18, -6.08, 4.33], [2.69, -4.05, 6.34], [2.71, 0.0, 6.37], [5.57, -4.05, 6.36], [5.57, 0.0, 6.4], [8.44, -4.05, 6.34], [8.43, 0.0, 6.4], [-0.17, 0.0, 6.33], [-0.17, -4.05, 6.34], [2.72, -1.99, 8.39], [2.72, -6.1, 8.39], [5.57, -2.08, 8.36], [8.4, 2.0, 8.4], [8.4, -2.0, 8.4], [9.9, 0.0, 8.47], [-0.14, -6.09, 8.39], [-0.13, -2.0, 8.39], [2.81, 0.0, 10.38], [2.61, -4.05, 10.25], [5.57, 2.08, 8.36], [5.49, -4.05, 10.36], [8.21, 0.0, 10.44], [8.68, -4.04, 10.36], [0.14, -4.04, 10.44], [-0.34, 0.01, 10.37], [0.95, 0.01, 12.56], [10.07, -2.76, 12.61], [3.17, 1.33, 12.62], [0.88, -5.32, 12.65], [10.05, 0.01, 12.53], [5.5, -5.41, 12.61], [3.26, -4.04, 12.61], [0.88, -2.77, 12.65], [10.07, 2.77, 12.61], [7.72, -4.04, 12.61], [5.5, -2.68, 12.61], [3.17, -1.31, 12.62], [7.81, -1.33, 12.64], [5.49, 0.01, 12.59], [7.81, 1.34, 12.64], [-0.62, 0.0, 14.76], [8.53, -2.71, 14.72], [1.65, -6.74, 14.74], [-0.65, -5.4, 14.72], [8.53, 0.0, 14.77], [3.95, -5.4, 14.73], [1.68, -4.04, 14.73], [-0.65, -2.69, 14.72], [8.53, 2.72, 14.71], [6.22, -4.04, 14.75], [3.95, -2.69, 14.74], [1.65, -1.35, 14.74], [6.24, -1.33, 14.71], [3.95, 0.01, 14.69], [6.24, 1.34, 14.71], [0.91, 0.0, 16.84], [10.06, -2.71, 16.88], [3.19, 1.35, 16.86], [0.89, -5.39, 16.87], [10.06, 0.0, 16.81], [5.49, -5.41, 16.86], [3.2, -4.05, 16.88], [0.89, -2.71, 16.87], [10.06, 2.71, 16.88], [7.75, -4.05, 16.83], [5.49, -2.69, 16.86], [3.19, -1.34, 16.86], [7.78, -1.35, 16.87], [5.46, 0.0, 16.88], [7.78, 1.35, 16.87], [4.14, 0.0, 0.27], [4.12, -4.05, 0.29], [7.0, 0.0, 0.32], [7.01, -4.05, 0.22], [9.85, 0.0, 0.23], [9.85, -4.05, 0.31], [1.25, -4.05, 0.31], [1.23, 0.0, 0.21], [4.13, -6.07, 2.29], [4.13, -2.02, 2.29], [7.0, 2.03, 2.29], [7.0, -2.02, 2.29], [9.86, 2.02, 2.28], [9.86, -2.02, 2.28], [1.25, -2.02, 2.28], [1.25, -6.08, 2.28], [4.14, -4.05, 4.32], [4.13, 0.0, 4.33], [7.0, -4.05, 4.32], [7.01, 0.0, 4.35], [9.86, -4.05, 4.32], [9.85, 0.0, 4.33], [1.27, 0.0, 4.32], [1.25, -4.05, 4.32], [4.13, -2.02, 6.34], [4.13, -6.07, 6.34], [7.0, -2.03, 6.35], [7.0, 2.03, 6.35], [9.86, -1.99, 6.4], [9.86, 1.99, 6.4], [1.27, -6.08, 6.34], [1.27, -2.02, 6.34], [4.19, 0.0, 8.41], [4.1, -4.05, 8.36], [6.99, 0.0, 8.43], [7.05, -4.05, 8.41], [9.87, -4.05, 8.31], [1.21, -4.05, 8.31], [1.26, 0.0, 8.38], [4.17, -6.05, 10.42], [4.16, -2.05, 10.43], [6.98, 2.14, 10.44], [6.97, -2.13, 10.44], [9.87, 1.75, 10.35], [9.87, -1.74, 10.36], [1.31, -1.85, 10.42], [1.31, -6.24, 10.42]], "top_of_the_easiest_route_A": [[1.39, -4.05, 21.4], [1.53, 0.0, 21.22], [4.17, -4.05, 21.22], [4.36, 0.0, 21.38], [7.34, -4.05, 21.25], [6.9, 0.0, 21.21], [9.78, -4.05, 21.24], [10.26, 0.0, 21.19], [-0.58, 0.0, 19.01], [8.52, -2.78, 18.96], [1.63, -6.74, 18.97], [-0.68, -5.37, 18.95], [8.53, 0.0, 19.09], [3.96, -5.38, 18.97], [1.66, -4.05, 18.96], [-0.68, -2.73, 18.95], [8.52, 2.78, 18.96], [6.16, -4.05, 19.04], [3.96, -2.72, 18.97], [1.63, -1.36, 18.97], [6.27, -1.28, 18.96], [3.89, 0.0, 18.99], [6.27, 1.28, 18.96], [2.85, -2.01, 21.18], [2.85, -6.09, 21.18], [5.68, -2.18, 21.18], [5.68, 2.18, 21.18], [8.58, -1.8, 21.19], [8.58, 1.8, 21.19], [0.02, -6.21, 21.17], [0.02, -1.89, 21.17], [2.68, -2.0, 0.24], [2.68, -6.09, 0.24], [5.56, -2.04, 0.24], [5.56, -6.05, 0.24], [8.42, -2.01, 0.21], [8.42, 2.02, 0.21], [11.28, -2.01, 0.21], [11.27, 2.02, 0.2], [2.68, 0.01, 2.25], [2.69, -4.04, 2.29], [5.55, 0.01, 2.3], [5.57, -4.04, 2.27], [8.43, 0.01, 2.29], [8.41, -4.04, 2.28], [11.26, 0.01, 2.28], [11.28, -4.04, 2.28], [2.69, -6.05, 4.31], [2.7, -2.02, 4.29], [5.56, 2.03, 4.31], [5.55, -2.0, 4.32], [8.41, 2.04, 4.3], [8.41, -2.02, 4.32], [-0.18, -2.01, 4.28], [-0.18, -6.06, 4.32], [2.7, -4.04, 6.32], [2.67, 0.02, 6.35], [5.56, -4.03, 6.37], [5.55, 0.02, 6.34], [8.41, -4.03, 6.33], [8.44, 0.01, 6.36], [-0.15, 0.02, 6.33], [-0.2, -4.04, 6.33], [2.66, -2.01, 8.37], [2.68, -6.08, 8.36], [5.55, -2.02, 8.38], [5.55, 2.07, 8.38], [8.42, -1.97, 8.38], [8.43, 2.06, 8.37], [-0.18, -6.04, 8.42], [-0.17, -2.01, 8.18], [2.83, -0.05, 10.4], [2.55, -4.03, 10.28], [5.54, 0.03, 10.21], [5.51, -4.03, 10.38], [8.2, 0.08, 10.43], [8.61, -4.0, 10.32], [0.09, -4.23, 10.4], [-0.41, 0.3, 10.4], [0.96, -0.01, 12.53], [10.08, -2.74, 12.66], [3.17, 1.32, 12.63], [0.89, -5.32, 12.65], [10.06, 0.03, 12.52], [5.51, -5.4, 12.63], [3.28, -4.04, 12.61], [0.94, -2.75, 12.6], [10.05, 2.78, 12.58], [7.73, -4.05, 12.62], [5.51, -2.69, 12.63], [3.18, -1.31, 12.65], [7.84, -1.33, 12.64], [5.5, 0.0, 12.65], [7.81, 1.33, 12.66], [-0.62, -0.02, 14.74], [8.53, -2.71, 14.73], [1.65, -6.75, 14.73], [-0.64, -5.39, 14.71], [8.54, 0.0, 14.78], [3.95, -5.4, 14.74], [1.69, -4.05, 14.73], [-0.63, -2.69, 14.68], [8.53, 2.7, 14.72], [6.22, -4.05, 14.75], [3.96, -2.7, 14.75], [1.65, -1.36, 14.74], [6.25, -1.34, 14.73], [3.95, 0.0, 14.73], [6.24, 1.34, 14.74], [0.91, -0.0, 16.84], [10.07, -2.71, 16.88], [3.19, 1.35, 16.87], [0.9, -5.39, 16.87], [10.07, 0.01, 16.81], [5.49, -5.4, 16.86], [3.2, -4.05, 16.88], [0.89, -2.71, 16.87], [10.07, 2.7, 16.87], [7.75, -4.05, 16.84], [5.5, -2.69, 16.86], [3.19, -1.35, 16.86], [7.79, -1.35, 16.88], [5.46, -0.0, 16.89], [7.79, 1.35, 16.88], [4.13, 0.01, 0.26], [4.12, -4.04, 0.28], [7.0, 0.01, 0.32], [7.01, -4.04, 0.22], [9.85, 0.0, 0.22], [9.84, -4.04, 0.3], [1.25, -4.04, 0.3], [1.23, 0.0, 0.2], [4.12, -6.06, 2.28], [4.13, -2.01, 2.28], [6.99, 2.04, 2.27], [6.99, -2.02, 2.28], [9.84, 2.03, 2.26], [9.85, -2.01, 2.28], [1.25, -2.01, 2.26], [1.25, -6.07, 2.28], [4.14, -4.04, 4.31], [4.11, 0.02, 4.31], [6.98, -4.04, 4.31], [6.99, 0.01, 4.32], [9.85, -4.03, 4.31], [9.84, 0.01, 4.31], [1.26, 0.02, 4.3], [1.25, -4.04, 4.31], [4.11, -2.01, 6.34], [4.12, -6.06, 6.34], [6.98, -2.01, 6.35], [6.99, 2.05, 6.35], [9.85, -2.01, 6.36], [9.82, 2.04, 6.3], [1.25, -6.06, 6.35], [1.28, -2.01, 6.29], [4.09, 0.01, 8.34], [4.09, -4.03, 8.38], [7.0, 0.04, 8.34], [7.02, -4.02, 8.4], [9.86, 0.09, 8.48], [9.88, -4.04, 8.31], [1.24, -4.02, 8.3], [1.23, -0.03, 8.46], [4.14, -6.01, 10.43], [4.09, -2.1, 10.43], [7.02, 2.18, 10.44], [6.93, -2.07, 10.43], [9.73, -1.74, 10.44], [-0.17, -1.96, 10.5], [1.39, -6.26, 10.43]]}, "notes_on_the_results": {"doubts": ["For the Al vacancy, at the interface: in this narrow cell it can travel through its periodic image, by a closed row of displaced atoms or by leaving a part of itself behind, which is no lone defect's route. Such forms, and the hops whose proposed paths do so, were set aside. "]}, "run_times": ["search for forms and paths on the learned potential PET-MAD, 2 runs (171 atoms): 3,970 to 10,549 s each on 16 vCPUs (AMD EPYC, Intel Xeon).", "r²SCAN relaxations of forms, paths and saddles in the DFT code, 39 runs (127 to 171 atoms): 129 to 6,610 s each on 8 vCPUs (AMD EPYC, AMD EPYC 9755, Intel Xeon).", "search for forms and paths on the learned potential PET-MAD, 9 runs (127 to 171 atoms): 5 to 1,085 s each on 8 vCPUs (AMD EPYC, Intel Xeon).", "r²SCAN single point, with a search for lower electronic states, in the DFT code, 15 runs (171 atoms): 1,014 to 2,423 s each on 16 vCPUs (AMD EPYC, Intel Xeon).", "r²SCAN single point, with a search for lower electronic states, in the DFT code, 2 runs (171 atoms): 63 to 83 s each on one H100.", "PBEsol stresses of the perfect crystal, for its lattice, in the DFT code (2 atoms): 5 s on 16 vCPUs (AMD EPYC).", "PBEsol single point, with a search for lower electronic states, in the DFT code, 3 runs (171 atoms): 482 to 696 s each on 16 vCPUs (AMD EPYC, Intel Xeon).", "PBEsol single point, with a search for lower electronic states, in the DFT code (171 atoms): 26 s on one H100.", "RPBE stresses of the perfect crystal, for its lattice, in the DFT code (2 atoms): 7 s on 16 vCPUs (AMD EPYC).", "RPBE single point, with a search for lower electronic states, in the DFT code, 3 runs (171 atoms): 497 to 672 s each on 16 vCPUs (AMD EPYC, Intel Xeon).", "RPBE single point, with a search for lower electronic states, in the DFT code, 3 runs (128 to 172 atoms): 18 to 27 s each on one H100.", "r²SCAN single point, with a search for lower electronic states, in the DFT code, 11 runs (127 to 172 atoms): 32 to 59 s each on one H200.", "PBEsol single point, with a search for lower electronic states, in the DFT code, 4 runs (127 to 172 atoms): 18 to 36 s each on one H200.", "RPBE single point, with a search for lower electronic states, in the DFT code, 2 runs (127 atoms): 18 s each on one H200."]}